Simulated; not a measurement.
{"formula": "K5EuTaP4", "space_group": "Cc", "property": "orbital make-up of the electronic states", "method": {"name": "r²SCAN+rVV10, with Löwdin's projections of the states", "program": "our DFT code", "known_error": "In our tests on 61 crystals, our DFT code and VASP agreed within 0.05 eV on a centre and 1 point on a share nine times in ten, but another choice of orbitals often changes a share by 10 to 60% of itself, and typically moves a centre by 0.1 eV, or by 0.3 for an early metal's d and 0.7 for a metal's p."}, "notes": ["Our DFT code projects the states on free atoms' orbitals, made orthogonal by Löwdin's method, and our own script averages over energy, so counts and shares are approximate.", "A shell's centre is the mean energy of the middle 80% of its filled states, over all its element's atoms, and its marks are the means around their 10% and 90% points. Its count includes its share of the bonds, so a formally empty shell has one too.", "Energies are from the valence-band top, and states are counted down to −12 eV, or −17 for K 3p, Eu 5d, Ta 5d and P 3p. A shell may have gaps between its marks, so its centre is a mean and needn't be a level. Weight in a distant band can pull a mark far out, and the centre too.", "The shares of the highest filled and the lowest empty state are means over any states that are degenerate with them. Those within 0.3 eV can differ, since a flatter band nearby can outweigh that state.", "The d shell of Eu is wide enough to take in part of the neighbours' states, so its weight in the filled states can be too high.", "These states are calculated without spin–orbit coupling, which would split Eu 4f and Ta 5d, and could mix or swap the make-up of the band edges.", "The remaining notes are on the crystal's structure and ground state.", "r²SCAN can make the volume of a compound of divalent Eu 5% too small.", "r²SCAN puts europium's filled 4f states too high, so the real gap may be much wider than r²SCAN's.", "The ground state's two gaps alone don't show whether spin–orbit coupling has inverted the bands.", "With spin–orbit coupling a gap in r²SCAN+rVV10 is usually too narrow, unless the bands are inverted, so it needn't be nearer the real one than the gap without.", "r²SCAN+rVV10 can choose the wrong magnetic order, or give one to a crystal that really has none."], "caution": "Some of these results are doubtful; see the notes after them.", "structure": {"cell": {"a": 9.996, "b": 17.508, "c": 7.603, "beta": 93.66}, "sites": [["K", "4a", 0, 0.029, 0], ["K", "4a", 0.0069, 0.3615, 0.316], ["K", "4a", 0.2295, 0.4289, 0.7685], ["K", "4a", 0.2933, 0.0681, 0.344], ["K", "4a", 0.2963, 0.265, 0.4987], ["Eu", "4a", 0.2019, 0.235, 0.0084], ["Ta", "4a", 0.0034, 0.1698, 0.6049], ["P", "4a", 0.0211, 0.1737, 0.2915], ["P", "4a", 0.1972, 0.1077, 0.7395], ["P", "4a", 0.2981, 0.3919, 0.1736], ["P", "4a", 0.4982, 0.2017, 0.2157]], "relaxed_in": "r²SCAN+rVV10", "starting_structure": "a guess, made by putting other elements into another crystal's structure, and relaxing or resizing it with learned potentials"}, "values": {"filled_shells": {"K 3p": {"electrons_per_atom": 6.0, "centre_eV": -15.34, "lower_mark_eV": -15.6, "upper_mark_eV": -14.9}, "Eu 5d": {"electrons_per_atom": 1.4, "centre_eV": null, "lower_mark_eV": null, "upper_mark_eV": -1.4}, "Eu 4f": {"electrons_per_atom": 6.9, "centre_eV": -0.07, "lower_mark_eV": -0.1, "upper_mark_eV": 0.0}, "Ta 5d": {"electrons_per_atom": 3.8, "centre_eV": null, "lower_mark_eV": null, "upper_mark_eV": -2.4}, "P 3p": {"electrons_per_atom": 4.3, "centre_eV": -2.31, "lower_mark_eV": -3.4, "upper_mark_eV": -1.3}}, "shares_within_0.3_eV_of_the_valence_band_top_percent": {"Eu 4f": 97, "P 3p": 1, "Ta 5d": 1, "the rest": 1}, "shares_within_0.3_eV_of_the_conduction_band_bottom_percent": {"Ta 5d": 19, "Eu 5d": 11, "P 3p": 6, "Eu 4f": 2, "the rest": 62}, "shares_of_the_highest_filled_state_percent": {"Eu 4f": 94, "P 3p": 4, "Ta 5d": 1, "the rest": 1}, "shares_of_the_lowest_empty_state_percent": {"Ta 5d": 16, "Eu 5d": 10, "Eu 4f": 5, "P 3p": 3, "the rest": 66}, "other_spins_edge_below_the_valence_band_top_eV": 1.18, "other_spins_edge_above_the_conduction_band_bottom_eV": 0.03, "top_and_bottom_have_opposite_spins": false}, "ground_state": {"method": "r²SCAN+rVV10", "program": "our DFT code", "energy_above_hull_meV_per_atom": 0, "magnetic_order": "ferromagnetic", "kind_of_order_is_decided_in_this_method": false}, "notes_on_the_results": {"notes": ["Part of Eu 5d lies far down, among the s bands, which pull its lower mark down to −10.1 eV, and can pull its centre too, which comes out at −3.70 eV, so neither is given as a value.", "Part of Ta 5d lies far down, among the s bands, which pull its lower mark down to −7.2 eV, and can pull its centre too, which comes out at −3.02 eV, so neither is given as a value.", "The highest energy at which K 3p holds most of the states is −14.88 eV, and the next band begins 4.30 eV above that.", "The rest of the states lies in shells that aren't named, such as most elements' outer s, or in no orbital, as between the atoms. At the conduction-band bottom it is so large that the named shells are a poor description. Most metals' empty p shells aren't projected on, so their neighbours' counts and shares take in part of that weight.", "The remaining notes are on the crystal's structure and ground state.", "The magnetic order is undecided, since the lowest states are too close to rank with confidence."]}, "run_times": {"this_property": ["Our DFT code, r²SCAN+rVV10 single point with density of states (22 atoms, 4×4×4 k-mesh, 392-point k-mesh for the density of states, spin-polarised): 12 min on 16 vCPUs (Intel Xeon)."]}}